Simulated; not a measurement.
{"material": "One layer of HfS₂ on one polar layer of CuBiP₂S₆, in both of its polarities", "series": ["One layer of a semiconductor on one of CuBiP₂S₆: the semiconductor, and with it the polar layer's strain changes", "One layer of HfS₂ on one polar layer: the polar layer, and with it that layer's strain changes"], "method": "Plane-wave PAW DFT in VASP, with static nuclei and a dipole correction, for a free-standing stack. It's relaxed in r²SCAN+rVV10 at 600 eV and 6×6 k-points, and again in each of rev-vdW-DF2 and optB86b-vdW, on that method's own lattice. The cell has √3×√3 of the semiconductor, on its own lattice, over 1×1 of the polar layer, which is strained to fit it. Their lattices are 30° apart. HSE06-D3(BJ) gives single points on the r²SCAN+rVV10 structures, at 450 eV and 3×3 k-points. Levels are generalised Kohn–Sham ones, on the mesh and the lines of symmetry, or for HSE06 on its mesh and at the main method's edges and valleys. Spin–orbit coupling is left out unless it's named, and starts with spin were tried in r²SCAN+rVV10. Each layer's type of structure is assumed, and it may never have been made in that form. In each polarity, every registry in which the layers share a threefold axis was roughly relaxed in rev-vdW-DF2, with the semiconductor as it is and turned by 60°, and all methods take the lowest. No lower symmetry was tried. The FFT grids are set by hand, so that compared runs share them, and VASP warns wherever one is under its accurate size.", "definitions": "The binding energy is against the layers alone on the same lattice, per area of one interface, and a spacing is between the facing planes of atoms. The potential's step is the electrostatic potential in the vacuum above less that below, and so is positive where the dipole points up. An electron's vacuum level is that much higher below than above. The polarisation is the dipole per area, which is ε₀ times the step. The moved electrons are those that cross the middle of a gap as the layers are put together. A layer's edge is its highest filled or lowest empty state that lies mostly on its atoms, and is null if under 70% of that state does, if it may be a nearly free state, if the filled and empty bands cross, or if none was among the calculated bands.", "known_errors": ["These junctions weren't checked against measurements. The polar layer's strain moves its band edges, and a real junction would have a moiré in its place.", "These methods' gaps, HSE06's included, are usually under a free layer's quasiparticle gap, so they can close the gap, and move charge across it, where a real junction wouldn't.", "That coupling would move an edge on those atoms by tenths of an eV, and usually narrow the gap."], "doubts": ["HSE06-D3(BJ)'s energy between the polarities is probably too large. In the first four junctions with Cu it was about twice r²SCAN+rVV10's, and nearly all from D3's pairwise term."], "layers_from_the_bottom": [{"layer": "CuBiP₂S₆", "structure": "of CuInP₂S₆'s type", "r²SCAN+rVV10": {"own_lattice_constant_A": 6.25, "strain_percent": 0.52, "size_of_its_own_step_V": 0.282}}, {"layer": "HfS₂", "structure": "octahedral (T)", "r²SCAN+rVV10": {"own_lattice_constant_A": 3.627, "strain_percent": 0.0, "size_of_its_own_step_V": 0.0}}], "polarities": {"its dipole towards the semiconductor, which lies on its side with the Cu": {"binding_energy_meV_per_A2": {"r²SCAN+rVV10": 17.34}, "spacing_A": {"r²SCAN+rVV10": 3.08, "rev-vdW-DF2": 3.03, "optB86b-vdW": 3.03}, "potential's_step_V": {"r²SCAN+rVV10": 0.311, "rev-vdW-DF2": 0.268, "optB86b-vdW": 0.265, "HSE06-D3(BJ)": 0.35}, "electrons_moved_up_to_the_semiconductor_1e12_per_cm2": {"r²SCAN+rVV10": [0.34]}, "gap_eV": {"r²SCAN+rVV10": 0.947, "rev-vdW-DF2": 0.743, "optB86b-vdW": 0.739, "HSE06": 1.481}, "valence_and_conduction_edges_against_the_vacuum_above_eV": {"r²SCAN+rVV10": [-6.071, -5.124], "rev-vdW-DF2": [-6.095, -5.353], "optB86b-vdW": [-6.054, -5.315], "HSE06": [-6.422, -4.941]}, "their_places_in_the_common_cell's_folded_zone": {"r²SCAN+rVV10": ["0.47 of the way from Γ to M, with 99% and 1% on the layers from the bottom", "M, with 1% and 99% on the layers from the bottom"], "HSE06": ["0.47 of the way from Γ to M, with 98% and 2% on the layers from the bottom", "M, with 1% and 99% on the layers from the bottom"]}, "alignment": {"r²SCAN+rVV10": "staggered, with the valence edge on the polar layer and the conduction edge on the semiconductor", "rev-vdW-DF2": "staggered, with the valence edge on the polar layer and the conduction edge on the semiconductor", "optB86b-vdW": "staggered, with the valence edge on the polar layer and the conduction edge on the semiconductor", "HSE06": "staggered, with the valence edge on the polar layer and the conduction edge on the semiconductor"}, "semiconductor's_valence_and_conduction_edges_over_the_polar_layer's_eV": {"r²SCAN+rVV10": [-0.665, -1.421], "rev-vdW-DF2": [-0.44, -1.279], "optB86b-vdW": [-0.442, null], "HSE06": [-0.612, -1.465]}, "semiconductor's_edges_against_the_vacuum_below_the_polar_layer_eV": {"r²SCAN+rVV10": [-7.046, -5.434], "rev-vdW-DF2": [-6.802, -5.62], "optB86b-vdW": [-6.761, -5.58], "HSE06": [-7.384, -5.291]}}, "its dipole away from the semiconductor, which lies on its side without the Cu": {"binding_energy_meV_per_A2": {"r²SCAN+rVV10": 15.85}, "spacing_A": {"r²SCAN+rVV10": 3.11, "rev-vdW-DF2": 3.04, "optB86b-vdW": 3.04}, "potential's_step_V": {"r²SCAN+rVV10": -0.327, "rev-vdW-DF2": -0.34, "optB86b-vdW": -0.34, "HSE06-D3(BJ)": -0.303}, "electrons_moved_up_to_the_semiconductor_1e12_per_cm2": {"r²SCAN+rVV10": [1.22]}, "gap_eV": {"r²SCAN+rVV10": 1.288, "rev-vdW-DF2": 1.071, "optB86b-vdW": 1.064, "HSE06": 1.854}, "valence_and_conduction_edges_against_the_vacuum_above_eV": {"r²SCAN+rVV10": [-6.401, -5.114], "rev-vdW-DF2": [-6.411, -5.34], "optB86b-vdW": [-6.366, -5.302], "HSE06": [-6.786, -4.932]}, "their_places_in_the_common_cell's_folded_zone": {"r²SCAN+rVV10": ["0.47 of the way from Γ to M, with 98% and 2% on the layers from the bottom", "M, with 1% and 99% on the layers from the bottom"], "HSE06": ["0.47 of the way from Γ to M, with 96% and 4% on the layers from the bottom", "M, with 1% and 99% on the layers from the bottom"]}, "alignment": {"r²SCAN+rVV10": "staggered, with the valence edge on the polar layer and the conduction edge on the semiconductor", "rev-vdW-DF2": "staggered, with the valence edge on the polar layer and the conduction edge on the semiconductor", "optB86b-vdW": "staggered, with the valence edge on the polar layer and the conduction edge on the semiconductor", "HSE06": "staggered, with the valence edge on the polar layer and the conduction edge on the semiconductor"}, "semiconductor's_valence_and_conduction_edges_over_the_polar_layer's_eV": {"r²SCAN+rVV10": [-0.335, -1.044], "rev-vdW-DF2": [-0.126, -0.98], "optB86b-vdW": [-0.13, -1.015], "HSE06": [-0.242, -1.075]}, "semiconductor's_edges_against_the_vacuum_below_the_polar_layer_eV": {"r²SCAN+rVV10": [-6.409, -4.786], "rev-vdW-DF2": [-6.196, -5.0], "optB86b-vdW": [-6.157, -4.963], "HSE06": [-6.724, -4.628]}}}, "changes_as_the_dipole_turns_towards_the_semiconductor": {"energy_meV_per_A2": {"r²SCAN+rVV10": -1.49, "rev-vdW-DF2": -1.05, "optB86b-vdW": -1.05, "HSE06-D3(BJ)": -2.96}, "methods_agree_on_the_lower_polarity": "yes", "potential's_step_V": {"r²SCAN+rVV10": 0.638, "rev-vdW-DF2": 0.608, "optB86b-vdW": 0.605, "HSE06-D3(BJ)": 0.653}, "mean_electrostatic_potential_at_the_semiconductor's_atoms_over_the_polar_layer's_V": {"r²SCAN+rVV10": 0.361, "rev-vdW-DF2": 0.342, "optB86b-vdW": 0.34, "HSE06": 0.375}, "semiconductor's_valence_edge_over_the_polar_layer's_eV": {"r²SCAN+rVV10": -0.33, "rev-vdW-DF2": -0.314, "optB86b-vdW": -0.311, "HSE06": -0.37, "methods_agree_on_the_sign": "yes"}, "semiconductor's_conduction_edge_over_the_polar_layer's_eV": {"r²SCAN+rVV10": -0.377, "rev-vdW-DF2": -0.299, "HSE06": -0.39, "methods_agree_on_the_sign": "yes"}}, "r²SCAN+rVV10_structure_with_the_dipole_towards_the_semiconductor": {"cell_A": [[5.4406, -3.1411, 0.0], [5.4406, 3.1411, 0.0], [0.0, 0.0, 24.0]], "fractional_positions": {"Cu": "0.0000 0.0000 0.4372", "Bi": "0.3333 0.3333 0.3635", "P": "0.6667 0.6667 0.4206; 0.6667 0.6667 0.3267", "S": "0.6555 0.9831 0.4471; 0.3395 0.9535 0.3038; 0.3613 0.6555 0.4471; 0.7070 0.3395 0.3038; 0.9831 0.3613 0.4471; 0.9535 0.7070 0.3038; 0.0000 0.0000 0.5756; 0.6670 0.0000 0.6958; 0.3333 0.3333 0.5759; 0.0000 0.3330 0.6958; 0.6667 0.6667 0.5763; 0.3330 0.6670 0.6958", "Hf": "0.3335 0.0002 0.6359; 0.6662 0.3335 0.6359; 0.0002 0.6662 0.6359"}}, "run_times": ["r²SCAN+rVV10 relaxation in VASP, 2 runs (3 atoms): 53 to 110 s each on 8 vCPUs (AMD EPYC).", "r²SCAN+rVV10 relaxation in VASP, 3 runs (10 atoms): 746 to 1,774 s each on 16 vCPUs (AMD EPYC).", "rev-vdW-DF2 relaxation in VASP (3 atoms): 84 s on 8 vCPUs (AMD EPYC).", "rev-vdW-DF2 relaxation in VASP, 16 runs (10 to 19 atoms): 202 to 2,993 s each on 16 vCPUs (AMD EPYC).", "r²SCAN+rVV10 relaxation in VASP, 3 runs (19 atoms): 1,919 to 2,958 s each on 32 vCPUs (AMD EPYC).", "r²SCAN+rVV10 single point and bands in VASP, 2 runs (19 atoms): 1,396 to 5,703 s each on 32 vCPUs (AMD EPYC, Intel Xeon).", "r²SCAN+rVV10 single points in VASP (9 atoms): 497 s on 16 vCPUs (AMD EPYC).", "rev-vdW-DF2 single point and bands in VASP, 2 runs (19 atoms): 1,899 to 2,414 s each on 32 vCPUs (AMD EPYC).", "rev-vdW-DF2 single point and bands with spin–orbit coupling in VASP, 2 runs (19 atoms): 15,723 to 18,489 s each on 32 vCPUs (AMD EPYC, Intel Xeon).", "rev-vdW-DF2 single points in VASP (9 atoms): 432 s on 8 vCPUs (AMD EPYC).", "optB86b-vdW relaxation in VASP (3 atoms): 125 s on 8 vCPUs (AMD EPYC).", "optB86b-vdW relaxation in VASP, 4 runs (10 to 19 atoms): 188 to 1,748 s each on 16 vCPUs (AMD EPYC).", "optB86b-vdW single point and bands in VASP, 2 runs (19 atoms): 2,862 to 3,161 s each on 32 vCPUs (AMD EPYC).", "optB86b-vdW single points in VASP (9 atoms): 349 s on 8 vCPUs (AMD EPYC).", "r²SCAN+rVV10 single points with spin in VASP, 2 runs (19 atoms): 2,460 to 2,896 s each on 32 vCPUs (AMD EPYC).", "r²SCAN+rVV10 single points of the layers, together and alone, in VASP, 2 runs (19 atoms): 1,532 to 2,344 s each on 32 vCPUs (AMD EPYC).", "HSE06-D3(BJ) single point in VASP, 2 runs (19 atoms): 1,447 to 1,586 s each on 32 vCPUs (AMD EPYC)."]}